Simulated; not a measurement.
{"step": "CHOH* → COH* + H*", "face": "IrAl(110)", "method": "r²SCAN+rVV10 single points in two plane-wave PAW programs, our DFT code and VASP 6.6.1 (at 600 eV, mostly on its GW or hard potentials, with real-space projectors and from a rough start in RPBE), on a saddle and the minima on its two sides, as rev-vdW-DF2 made them from a learned potential's path. They share the slab of 64 atoms, the k-mesh and the smearing. Both values are without spin, so that they can be compared. rev-vdW-DF2 found no moment at the saddle, though r²SCAN may have a lower, magnetic state. The minima needn't be the lowest states of the reactants and products, and a star marks what is adsorbed. This tests the programs, and says nothing of the functional's own error.", "bonded": {"before": "C to 1 Ir", "top": "C to 2 Ir; H to 1 Ir", "after": "C to 1 Al and 2 Ir; H to 1 Ir"}, "top_above_the_minimum_before_it_eV": {"our DFT code": 0.94, "VASP": 0.943, "difference": "0.003 eV, 0.3% of their mean size"}, "top_above_the_minimum_after_it_eV": {"our DFT code": 0.943, "VASP": 0.938, "difference": "0.005 eV, 0.5% of their mean size"}, "run_times": ["r²SCAN+rVV10 single point on a slab in our DFT code, with a search for lower electronic states, 3 runs (68 atoms): 100 to 124 s each on 16 vCPUs (AMD EPYC, Intel Xeon)."]}